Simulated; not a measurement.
{"material": "Pm-3m AuZn(100) on Fm-3m YN(100)", "family": "metals on semiconductors and insulators", "design": {"substrate": "YN", "film": "AuZn", "fit": 1}, "method": "One abrupt interface between two stoichiometric slabs in vacuum, at 0 K, with the film strained to the substrate. Indices are on the axes of each space group's standard setting. Each crystal was relaxed beforehand in r²SCAN+rVV10 in VASP. The learned potential PET-MAD ranked its faces and endings, and with D3 chose the arrangement, and but for magnetic metals and some other magnets set the film's thinning and inner displacements and each slab's far face, which DFT holds as they are. r²SCAN+rVV10 in our DFT code (PAW, 480 eV, dipole correction) relaxed up to 6 Å on each side of the interface, and the same atoms of each slab alone, for up to three pairs of endings. The values are those of the pair with the highest work of separation less the cost of its two cuts, which is the potential's less what the bare slabs gain in DFT. Band edges are those of the unstrained bulk crystals in HSE06, plus any spin–orbit shift from r²SCAN in VASP, lined up by the atoms' potentials in each slab's middle, and followed to the interface along any field there.", "check_against_measurements": {"summary": "The barriers were compared with published measurements on 249 pairs, whatever face was measured and with a pair's two barriers related by its measured gap, and were 0.45 eV off for electrons and 0.53 for holes (root mean square), with the largest misses on wide gaps. Their differences between two substrates under one metal beat predicting none, though for electrons only narrowly without the gaps of over 5 eV, but those between two metals on one substrate didn't: they were 0.44 eV off against 0.38, though 70% of those measured at 0.2 eV or more had the right sign. The works were compared with those of 62 pairs, mostly from liquid drops on ceramics or glass and then raised by 28% (the median by which the solid metals' calculated surface energies exceed their liquids' measured surface tensions), and were 0.76 J/m² too high on average, most of all on nitrides, SiC and diamond, and their differences were worse than predicting none (1.04 against 0.54 J/m²). The dipole is unchecked. Where two metals' barriers were calculated to differ by 0.65 eV or more, the measured difference was typically a third of that, so a ranking of metals is the calculation's, and may not hold in real contacts. The 25 electron barriers that were calculated at 0.6 eV or less, with 1.5 eV or more for holes, were 0.5 eV too low on average. About a fifth of the library was added after this comparison: most of its magnets, ordered alloys and semimetals, every crystal of over 24 atoms, and those with Pr, Nd or a noble gas. Eleven electron barriers with those metals, seven of them Cr's, were then 0.77 eV off, or 0.43 without Cr on BN, which was 2.2 eV too low. Three more were stopped unfinished.", "properties": {"electron barrier": {"bar": "missed, with an error in a change of substrate of 0.63 eV, against a bar of 0.40 and 1.31 for predicting no change", "least_change_taken_as_resolved": "0.65 eV"}, "hole barrier": {"bar": "missed, with an error in a change of substrate of 0.80 eV, against a bar of 0.40 and 1.71 for predicting no change", "least_change_taken_as_resolved": "0.8 eV"}}, "failed": {"a barrier's change between two metals on one substrate": "an error of 0.44 eV, against a bar of 0.40 and 0.38 for predicting no change", "work of separation": "an error in a change of 1.04 J/m², against a bar of 0.45 and 0.54 for predicting no change"}}, "known_limit": "Against measurements of liquid metals on crystals with a gap, this method's works of separation did worse than predicting no change. They are those of ideal, clean faces, and can be many times the measured ones, above all on diamond, SiC and nitrides. Our DFT code often warns that a k-mesh, which is shifted off Γ, lacks the crystal's symmetry. For 107 bulk crystals with that warning, the HSE06 gaps were within 0.1 eV of VASP's. Its effect on the slabs is untested.", "warnings": ["Nothing tests how far the two crystals would react in time, or whether this interface could be grown. Other faces, endings or oxygen contents can give very different values."], "caution": "Some of these results are doubtful; see the notes after them.", "substrate": {"formula": "YN", "space_group": "Fm-3m", "lattice_lengths_A": [4.887, 4.887, 4.887], "face": "(100)", "cells_in_the_ending": 1, "outer_planes_before_relaxing": "YN, YN at 2.4 Å", "on_the_relaxed_bare_face": "each element's outermost atom lies at a depth of 0.0 Å for Y and 0.0 Å for N", "hse06_gap_eV": 1.06, "r2scan_rvv10_gap_without_spin_orbit_coupling_eV": 0.55, "spin_orbit_coupling_included": true, "bare_ionisation_energy_eV": 3.99, "bare_electron_affinity_eV": 2.92}, "film": {"formula": "AuZn", "space_group": "Pm-3m", "lattice_lengths_A": [3.14, 3.14, 3.14], "face": "(100)", "cells_in_the_ending": 1, "outer_planes_before_relaxing": "Zn, Au at 1.6 Å", "on_the_relaxed_bare_face": "each element's outermost atom lies at a depth of 0.0 Å for Zn and 0.6 Å for Au", "note": "The lattice lengths are the unstrained crystal's, and the bare levels the strained film's.", "bare_work_function_eV": 4.34}, "fit": "5 cells of AuZn(100) on 4 of YN(100), with [02-1] along [011], in 47.8 Å² and 120 atoms; the film is strained by −1.6% and −1.6% in the plane and +3.1% along its normal", "values": {"electron_barrier_eV": -0.3, "hole_barrier_eV": 1.36, "work_of_separation_J_per_m2": 1.9, "shortest_distance_across_A": 2.03, "interface_dipole_eV": 1.71}, "standard_errors": {"electron_barrier_eV": 0.3, "hole_barrier_eV": 0.3, "interface_dipole_eV": 0.3}, "definitions": {"electron_barrier_eV": "The substrate's conduction edge less the Fermi level.", "hole_barrier_eV": "The Fermi level less the substrate's valence edge.", "work_of_separation_J_per_m2": "The energy to part the interface into two relaxed slabs, with the film still strained.", "shortest_distance_across_A": "The shortest distance between an atom of the substrate and one of the film.", "interface_dipole_eV": "How far joining raises the film's levels against the substrate's, from where a common vacuum level puts them.", "standard_errors": "Rough allowances for tied endings, a field in a slab, charge in r²SCAN's bands or a semimetal's gap on the k-mesh. They aren't statistical, and leave out the method's own error."}, "search": ["the learned potential PET-MAD, with D3's dispersion, relaxed 32 placings of 2 pairs of endings, and has a work of separation of 2.00 J/m² for this one", "YN ends, before relaxing and in one cell of its face, in YN, YN at 2.4 Å", "AuZn ends, before relaxing and in one cell of its face, in Zn, Au at 1.6 Å"], "other_endings": ["in the same DFT with AuZn ending in Au, Zn at 1.6 Å, which ranks 0.47 J/m² behind: electron barrier 0.18 eV, hole barrier 0.88 eV, dipole +1.85 eV and work of separation 1.57 J/m², with a bare work function of 4.96 eV for AuZn and Au–N nearest across (its joined cell's furthest atom, of Au, moved 1.77 Å; less sure, for a rearranged joined cell)"], "bonding": "shortest distance across 2.03 Å (Zn–N, the film's atom first); contacts within 1.17 times their covalent radii and 0.7 Å of both atoms' shortest: Zn–N 8.4 per nm² at 2.03–2.14 Å, Au–Y 6.3 per nm² at 3.03–3.44 Å, Zn–Y 2.1 per nm² at 3.26 Å", "structure": {"cell_A": [[6.911, 0.0, 0.0], [0.0, 6.911, 0.0], [0.0, 0.0, 50.4]], "symbols": "Y N Y N Y N Y N Y N Y N Y N Y N Y N Y N Y N Y N Y N Y N Y N Y N Y N Y N Y N Y N Y N Y N Y N Y N Y N Y N Y N Y N Y N Y N Y N Y N Y N Y N Y N Y N Y N Y N Y N Y N Au Zn Au Zn Au Zn Au Zn Au Zn Au Zn Au Zn Au Zn Au Zn Au Zn Au Zn Au Zn Au Zn Au Zn Au Zn Au Zn Au Zn Au Zn Au Zn Au Zn", "substrate_atoms": 80, "positions_from_the_learned_potential_A": [[1.73, 1.73, 7.48], [3.45, 3.45, 7.52], [0.0, 0.0, 9.86], [1.72, 1.73, 9.84], [1.73, 1.73, 12.31], [3.46, -0.0, 12.31], [3.46, 3.46, 14.76], [1.73, 1.73, 14.76], [1.73, 1.73, 17.2], [-0.0, 3.46, 17.2], [0.0, 0.0, 19.64], [1.73, 1.73, 19.64], [1.73, 1.73, 22.09], [3.46, -0.0, 22.09], [0.0, 0.0, 24.53], [1.73, 1.73, 24.53], [1.73, 1.73, 26.97], [6.91, 3.45, 27.04], [0.01, 6.9, 29.38], [1.72, 1.74, 29.4], [1.73, 5.18, 7.48], [3.45, 6.91, 7.52], [0.0, 3.46, 9.86], [1.72, 5.18, 9.84], [1.73, 5.18, 12.31], [3.46, 3.46, 12.31], [3.46, 6.91, 14.76], [1.73, 5.18, 14.76], [1.73, 5.18, 17.2], [-0.0, 6.91, 17.2], [-0.0, 3.46, 19.64], [1.73, 5.18, 19.64], [1.73, 5.18, 22.09], [3.46, 3.46, 22.09], [-0.0, 3.46, 24.53], [1.73, 5.18, 24.53], [1.73, 5.17, 26.96], [0.01, 0.0, 27.01], [6.91, 3.46, 29.4], [1.75, 5.15, 29.37], [5.18, 1.73, 7.48], [6.91, 3.45, 7.52], [3.46, 0.0, 9.86], [5.18, 1.73, 9.84], [5.18, 1.73, 12.31], [6.91, -0.0, 12.31], [6.91, 3.46, 14.76], [5.18, 1.73, 14.76], [5.18, 1.73, 17.2], [3.46, 3.46, 17.2], [3.46, -0.0, 19.64], [5.18, 1.73, 19.64], [5.18, 1.73, 22.09], [6.91, -0.0, 22.09], [3.46, -0.0, 24.53], [5.18, 1.73, 24.53], [5.19, 1.73, 26.97], [3.46, 3.45, 27.02], [3.42, 6.91, 29.33], [5.2, 1.71, 29.37], [5.18, 5.18, 7.48], [6.91, 6.91, 7.52], [3.46, 3.46, 9.86], [5.18, 5.18, 9.84], [5.18, 5.18, 12.31], [6.91, 3.46, 12.31], [6.91, -0.0, 14.76], [5.18, 5.18, 14.76], [5.18, 5.18, 17.2], [3.46, -0.0, 17.2], [3.46, 3.46, 19.64], [5.18, 5.18, 19.64], [5.18, 5.18, 22.09], [6.91, 3.46, 22.09], [3.46, 3.46, 24.53], [5.18, 5.18, 24.53], [5.19, 5.19, 26.96], [3.44, 0.01, 27.0], [3.48, 3.46, 29.39], [5.17, 5.23, 29.3], [0.32, 5.9, 42.92], [6.54, 3.83, 41.45], [0.33, 5.91, 39.77], [6.55, 3.83, 38.18], [0.38, 5.97, 36.54], [6.49, 3.92, 35.19], [0.18, 6.65, 32.43], [6.45, 4.04, 32.58], [1.7, 3.14, 42.92], [1.01, 1.07, 41.45], [1.71, 3.14, 39.77], [1.02, 1.07, 38.18], [1.7, 3.13, 36.6], [1.28, 0.67, 34.67], [1.56, 3.07, 33.67], [1.79, 1.72, 31.46], [4.47, 4.52, 42.92], [3.78, 2.45, 41.45], [4.48, 4.53, 39.77], [3.78, 2.45, 38.18], [4.42, 4.59, 36.61], [3.73, 2.48, 35.04], [3.9, 3.54, 32.41], [5.1, 1.46, 31.39], [5.85, 1.76, 42.92], [5.16, 6.59, 41.45], [5.86, 1.76, 39.77], [5.17, 6.6, 38.18], [5.84, 1.69, 36.65], [5.21, 6.25, 34.63], [5.84, 1.76, 33.84], [5.04, 5.52, 31.3], [3.08, 0.37, 42.92], [2.4, 5.21, 41.45], [3.09, 0.38, 39.77], [2.4, 5.22, 38.18], [3.11, 0.37, 36.55], [2.6, 5.25, 34.76], [3.28, 6.86, 32.69], [1.85, 4.98, 31.47]], "relaxed_positions_A": [[1.73, 1.73, 7.48], [3.45, 3.45, 7.52], [0.0, 0.0, 9.86], [1.72, 1.73, 9.84], [1.73, 1.73, 12.31], [3.46, 0.0, 12.31], [3.46, 3.46, 14.76], [1.73, 1.73, 14.76], [1.73, 1.73, 17.2], [0.0, 3.46, 17.2], [0.0, 0.0, 19.64], [1.73, 1.73, 19.64], [1.73, 1.73, 22.09], [3.46, 0.0, 22.09], [0.0, 0.0, 24.53], [1.73, 1.73, 24.53], [1.72, 1.74, 26.96], [6.91, 3.46, 27.02], [0.01, 6.89, 29.38], [1.72, 1.74, 29.38], [1.73, 5.18, 7.48], [3.45, 6.91, 7.52], [0.0, 3.46, 9.86], [1.72, 5.18, 9.84], [1.73, 5.18, 12.31], [3.46, 3.46, 12.31], [3.46, 6.91, 14.76], [1.73, 5.18, 14.76], [1.73, 5.18, 17.2], [0.0, 6.91, 17.2], [0.0, 3.46, 19.64], [1.73, 5.18, 19.64], [1.73, 5.18, 22.09], [3.46, 3.46, 22.09], [0.0, 3.46, 24.53], [1.73, 5.18, 24.53], [1.72, 5.17, 26.96], [0.01, 0.0, 26.99], [6.9, 3.47, 29.43], [1.76, 5.16, 29.37], [5.18, 1.73, 7.48], [6.91, 3.45, 7.52], [3.46, 0.0, 9.86], [5.18, 1.73, 9.84], [5.18, 1.73, 12.31], [6.91, 0.0, 12.31], [6.91, 3.46, 14.76], [5.18, 1.73, 14.76], [5.18, 1.73, 17.2], [3.46, 3.46, 17.2], [3.46, 0.0, 19.64], [5.18, 1.73, 19.64], [5.18, 1.73, 22.09], [6.91, 0.0, 22.09], [3.46, 0.0, 24.53], [5.18, 1.73, 24.53], [5.19, 1.73, 26.96], [3.46, 3.45, 26.99], [3.41, 6.91, 29.32], [5.19, 1.73, 29.35], [5.18, 5.18, 7.48], [6.91, 6.91, 7.52], [3.46, 3.46, 9.86], [5.18, 5.18, 9.84], [5.18, 5.18, 12.31], [6.91, 3.46, 12.31], [6.91, 0.0, 14.76], [5.18, 5.18, 14.76], [5.18, 5.18, 17.2], [3.46, 0.0, 17.2], [3.46, 3.46, 19.64], [5.18, 5.18, 19.64], [5.18, 5.18, 22.09], [6.91, 3.46, 22.09], [3.46, 3.46, 24.53], [5.18, 5.18, 24.53], [5.18, 5.19, 26.96], [3.44, 0.01, 26.98], [3.47, 3.46, 29.39], [5.18, 5.24, 29.3], [0.32, 5.86, 42.84], [6.54, 3.79, 41.37], [0.33, 5.87, 39.69], [6.55, 3.79, 38.09], [0.35, 5.95, 36.49], [6.5, 3.88, 35.18], [0.19, 6.66, 32.42], [6.45, 4.11, 32.59], [1.7, 3.1, 42.84], [1.02, 1.03, 41.37], [1.71, 3.1, 39.69], [1.02, 1.03, 38.09], [1.71, 3.12, 36.56], [1.29, 0.72, 34.69], [1.57, 3.08, 33.59], [1.79, 1.71, 31.43], [4.47, 4.48, 42.84], [3.78, 2.41, 41.37], [4.48, 4.49, 39.69], [3.79, 2.41, 38.09], [4.41, 4.52, 36.55], [3.71, 2.38, 35.01], [3.94, 3.52, 32.38], [5.1, 1.43, 31.36], [5.85, 1.71, 42.84], [5.16, 6.55, 41.37], [5.86, 1.72, 39.69], [5.17, 6.56, 38.09], [5.86, 1.67, 36.62], [5.19, 6.26, 34.65], [5.84, 1.75, 33.78], [4.99, 5.57, 31.33], [3.09, 0.33, 42.84], [2.4, 5.17, 41.37], [3.1, 0.34, 39.69], [2.4, 5.18, 38.09], [3.13, 0.3, 36.54], [2.56, 5.24, 34.75], [3.26, 6.91, 32.76], [1.9, 5.01, 31.5]], "largest_force_eV_per_A": 0.017}, "notes_on_the_results": {"warnings": ["The Fermi level has reached r²SCAN's own conduction band, whose carriers hold it back, so the barriers are less sure. The edges are read just behind the relaxed atoms.", "A negative barrier's size isn't reliable, since the edges were corrected after the charge had settled, and the k-mesh misses the band's extremum. It means that there is little or no barrier, and that the other is about the gap.", "The joined cell has rearranged, moving an atom of Zn in AuZn by 1.7 Å, and another search could end elsewhere.", "Alone, the slab of AuZn has rearranged, moving an atom of Au by 1.7 Å. Its bare levels are that slab's, and the work is measured against it."]}, "run_times": ["structure search with the learned potential PET-MAD and D3 (120 atoms): 224 s on 16 vCPUs (AMD EPYC).", "r²SCAN+rVV10 potentials and edges of a bulk crystal in our DFT code (2 atoms): 4 s on 16 vCPUs (AMD EPYC).", "HSE06 band edges of a bulk crystal in our DFT code (2 atoms): 5 s on 16 vCPUs (AMD EPYC).", "r²SCAN+rVV10 relaxation of a slab in our DFT code, 5 runs (40 to 120 atoms): 41 to 245 s each on 16 vCPUs (AMD EPYC, Intel Xeon).", "r²SCAN+rVV10 single point of a slab in our DFT code, 2 runs (120 atoms): 186 to 699 s each on 60 vCPUs (AMD EPYC, Intel Xeon).", "r²SCAN+rVV10 single point of a slab in our DFT code, 3 runs (40 to 80 atoms): 105 to 158 s each on 16 vCPUs (Intel Xeon)."]}